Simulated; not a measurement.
{"formula": "Nb5Te8", "space_group": "C2/m", "property": "magnetic ground state among collinear orders", "method": {"name": "r²SCAN+rVV10", "program": "dft", "known_error": "On metals with no moment on V to Ni or in an f shell in our tests, it told rightly whether a magnet has a net moment or is an antiferromagnet in 4 of 7, gave moments to 7 of 18 that have no magnetic order, and made weak magnets' moments several times too large. Its competing phases and elements may have used any of our builds. Put on one zero, their energies agreed within 0.13 meV per atom in nine of ten, but about one magnetic run in fifty ended in another state."}, "notes": ["The moments are spins alone, and a site's is that within a sphere whose radius is about 0.4 of its atom's shortest bond.", "A label such as Nb1 counts that element's sites, in the structure's order.", "The values with spin–orbit coupling rest on a further run, with no atom moved and the spins started along c. All the others leave it out.", "The polarisation is averaged over about 0.1 eV.", "r²SCAN+rVV10 can give a metal moments that are too large, or that the real one lacks, and can choose the wrong order."], "caution": "Some of these results are doubtful; see the notes after them.", "structure": {"cell": {"a": 13.298, "b": 7.754, "c": 9.219, "beta": 134.77}, "sites": [["Nb", "2a", 0, 0, 0], ["Nb", "4h", 0, 0.3096, 0.5], ["Nb", "4i", 0.2872, 0, 0.0667], ["Te", "4i", 0.013, 0, 0.3213], ["Te", "4i", 0.4239, 0, 0.6602], ["Te", "8j", 0.2067, 0.2595, 0.1728]], "relaxed_in": "r²SCAN+rVV10", "starting_structure": "a guess, made by putting other elements into another crystal's structure, and relaxing or resizing it with learned potentials"}, "values": {"magnetic_order": "ferromagnetic", "kind_of_order_is_decided_in_this_method": false, "net_moment_μB_per_formula_unit": 1.64, "magnetisation_T": 0.057, "site_moments_μB": {"Nb1": 1.19, "Nb3": 0.05}, "spin_polarisation_at_fermi_level_percent": 39, "with_spin_orbit": {"sizes_of_spin_moments_μB": {"Nb": {"from": 0.0, "to": 1.21}}, "net_spin_moment_μB_per_formula_unit": 1.78}, "without_it_on_the_same_k_points": {"sizes_of_spin_moments_μB": {"Nb": {"from": 0.01, "to": 1.21}}, "net_spin_moment_μB_per_formula_unit": 1.81}, "list_of_orders": [{"order": "parallel spins", "energy_meV_per_magnetic_atom": 0}, {"order": "spins opposed in all of the Nb1–Nb1 pairs at 7.61 Å and none at 7.70 Å", "energy_meV_per_magnetic_atom": 3.4}, {"order": "spins opposed in 3/4 of the Nb1–Nb1 pairs at 7.61 Å and 1/4 at 7.70 Å", "energy_meV_per_magnetic_atom": 5.9}, {"order": "spins opposed in none of the Nb1–Nb1 pairs at 7.61 Å and all at 7.70 Å", "energy_meV_per_magnetic_atom": 9.4}]}, "ground_state": {"method": "r²SCAN+rVV10", "program": "dft", "energy_above_hull_meV_per_atom": 22}, "notes_on_the_results": {"notes": ["By their coarse meshes of k-points, the list's energies can be several meV off.", "The magnetic order is undecided, since the lowest states are too close to rank with confidence. One of them has opposed spins and no net moment, and the values are for another.", "This is the lowest state found from seven collinear starts. The list's distances and energies, per magnetic atom, are from rougher runs with fewer k-points, on the structure relaxed from parallel spins. With the full k-points, and relaxed only where that promised a gain, the best other state lies 3.7 meV per magnetic atom higher. The list leaves out further states, from +15.1 up. The atoms that count as magnetic here are 1/5 of the Nb."]}}